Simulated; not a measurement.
{"formula": "SiAt4O12", "space_group": "P-1", "property": "Bader charges", "method": {"name": "r²SCAN, with Bader's analysis of the density", "program": "our DFT code", "known_error": "In our tests on over 100 crystals, our DFT code's and VASP's mean charges of an element differed by 0.01 e in the median, and by about 0.3 e at most, in perchlorates, where our DFT code's match a calculation with all the electrons."}, "notes": ["Sites are numbered by element in the order of the structure's list, and are given only where an element's atoms differ by 0.05 e or more.", "A Bader charge is not an oxidation state: in a salt it's usually smaller, and in an alloy it also counts how the atoms share the space.", "Our own script averages the atoms' charges, and gives any maximum of the density on a bond between two like atoms of a non-metal or metalloid to those atoms.", "The values leave out spin–orbit coupling.", "The remaining notes are on the crystal's structure and ground state.", "Nearly all the compounds of At from which the hull is built are copies of like elements' compounds, so a missing competing phase is likelier than usual.", "Spin–orbit coupling, left out unless a result names it, is strong in At. In our r²SCAN tests it raised four astatides' formation energies by 0.2 eV per At atom, lowered KAtF₄'s by as much, and narrowed the astatides' gaps by up to 0.9 eV.", "The gap in r²SCAN is typically 20 to 30% too narrow, by our tests.", "With spin–orbit coupling a gap in r²SCAN is usually too narrow, so it needn't be nearer the real one than the gap without."], "structure": {"cell": {"a": 4.955, "b": 6.085, "c": 7.97, "alpha": 87.79, "beta": 87.39, "gamma": 89.38}, "sites": [["Si", "1a", 0, 0, 0], ["At", "2i", 0.0119, 0.7129, 0.3285], ["At", "2i", 0.4912, 0.7847, 0.7346], ["O", "2i", 0.1787, 0.0426, 0.1875], ["O", "2i", 0.1792, 0.5729, 0.6132], ["O", "2i", 0.1614, 0.2248, 0.8864], ["O", "2i", 0.2638, 0.8119, 0.9388], ["O", "2i", 0.2745, 0.1195, 0.5499], ["O", "2i", 0.3422, 0.4887, 0.2033]], "relaxed_in": "r²SCAN", "starting_structure": "a guess, made by putting other elements into another crystal's structure, with its cell estimated from like compounds, by learned potentials and a fit to DFT's volumes"}, "values": {"mean_charges_e": {"Si": 3.33, "At": 2.79, "O": -1.21}, "charges_of_unlike_sites_e": {"O1": -1.33, "O2": -1.17, "O3": -1.23, "O4": -1.25, "O5": -1.18, "O6": -1.07}, "mean_basin_volumes_Å3": {"Si": 2.6, "At": 16.0, "O": 14.5}}, "ground_state": {"method": "r²SCAN", "program": "our DFT code", "energy_above_hull_meV_per_atom": 100, "magnetic_order": "none"}, "run_times": {"this_property": ["Our DFT code, r²SCAN single point with Bader charges (17 atoms, 160 k-points): 28 s on 16 vCPUs (Intel Xeon)."]}}